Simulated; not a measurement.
{"series": "Competing phases: perovskite ATiO₃ with 6 Ca for A and 6 Zr for Ti in 8 formula units, with its cations in a quasi-random order, stress-free", "what_changes": "A", "about": "These values are gathered from the members' own records, and the series may have further members that aren't given here. A pair of members is compared in the methods that have both. The methods disagree on it if two put it in opposite orders, each by more than any stated margin, and it's otherwise too close to tell if one is within that margin. Signs are counted likewise. A percentage is null where the mean size is within the margin. Agreement between methods doesn't show that they're right.", "quantities": [{"quantity": "its energy over the compounds into which it could split, in meV per formula unit", "methods_and_checks": ["DFT in VASP at 0 K, in small ordered cells, from structures that the learned potential PET-MAD proposed. Each functional has its own relaxations, but for HSE06, which is on the r²SCAN+rVV10 structures. For such cells it has no check against measurements. A doped cell is one arrangement in one shape of cell, either of which can decide the sign of a change."], "members": [{"member": "Ba", "note": "As the cell repeats, its remaining Ba and Ti atoms form endless rows of sites under 4 Å apart. ", "r²SCAN+rVV10": 140.0, "PBEsol": 129.7, "LDA": 147.1, "HSE06": 122.0}, {"member": "Sr", "note": "As the cell repeats, its remaining Sr and Ti atoms form endless rows of sites under 4 Å apart. ", "r²SCAN+rVV10": 110.1, "PBEsol": 97.6, "LDA": 109.9, "HSE06": 99.9}], "agreement": {"margin": 1.5, "all methods": {"on_each_member's_sign": {"agree": 2, "disagree": 0}, "on_each_pair's_order": {"agree": 1, "disagree": 0}}, "PBEsol against r²SCAN+rVV10": {"on_each_member's_sign": {"agree": 2, "disagree": 0}, "on_each_pair's_order": {"agree": 1, "disagree": 0}, "mean_difference": -11.4, "mean_absolute_difference_as_percent_of_the_mean_size": 9.1, "mean_absolute_difference_in_changes_between_members_as_percent_of_their_mean_size": 7.4}, "LDA against r²SCAN+rVV10": {"on_each_member's_sign": {"agree": 2, "disagree": 0}, "on_each_pair's_order": {"agree": 1, "disagree": 0}, "mean_difference": 3.45, "mean_absolute_difference_as_percent_of_the_mean_size": 2.9, "mean_absolute_difference_in_changes_between_members_as_percent_of_their_mean_size": 24.4}, "HSE06 against r²SCAN+rVV10": {"on_each_member's_sign": {"agree": 2, "disagree": 0}, "on_each_pair's_order": {"agree": 1, "disagree": 0}, "mean_difference": -14.1, "mean_absolute_difference_as_percent_of_the_mean_size": 11.3, "mean_absolute_difference_in_changes_between_members_as_percent_of_their_mean_size": 26.1}}}]}